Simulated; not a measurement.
{"film": "amorphous InGaZnO₄ (cooled at 270 K/ps)", "defect": "an oxygen vacancy", "series": "Oxygen vacancies in amorphous InGaZnO₄ (cooled at 270 K/ps), from site to site", "method": "Plane-wave PAW DFT in our DFT code, at the one k-point (¼, ¼, ¼) and at the film's own fixed lattice. r²SCAN found the structures, with the middle of a smooth cutoff at 330 eV in the searches and then at 540 eV. HSE06, DD-PBE0 and HISS are single points at those structures, at 510 eV. DD-PBE0 has 1/ε∞ = 0.279 of exact exchange, by the film's calculated ε∞, and HISS is a double range-separated hybrid. An even number of electrons was relaxed without spin, and then tested for a lower magnetic state in r²SCAN, but in the hybrids only at saddles with a narrow gap. \"HSE06, relaxed\" is no single point, but has each structure converged again in HSE06. At each charge DFT relaxed starting structures about the site, and for a full shell that stayed there a learned potential proposed more. The lowest form at the site was taken, which needn't be the lowest in the cell. Where hops were searched, it then settled, step by step, into any lower minimum that it reaches with its electrons kept, either over less than 0.2 eV or, if that minimum is no hop away, by a way no higher than its lowest hop. Values are for the settled form unless they say otherwise. A vacancy lies at that O site of the perfect film which is left over when all O are matched to those by the least movement, so it can move while trapped electrons stay on some of the same metals. An ionised one often settles at another site, and its main level then includes that move. Annealing, which wasn't done, would let an ionised one find lower sites and the glass close up further about it, and so raise its levels. A hop moves an O or H by over 1.5 Å to another site, or changes what an H is bonded to. It keeps any trapped electrons at every minimum and saddle on its way, and in r²SCAN has a barrier back of at least 0.15 eV. Its barrier is r²SCAN's highest saddle over the start, with no zero-point energy or correction for images. Where it has several, those within 0.1 eV of that one were tested too, and some lower ones, as where its prefactor is large. Its rate adds the waiting time over any of them that lengthens the wait by a quarter or more in some method. An untested one may still be the slowest. A rate is along that one way, and counts no time in any minimum but the start. A hop's end may fall further. A single hop may be undone, so these aren't the activation energies of diffusion. Climbing-image nudged elastic bands (NEBs) ran towards the likeliest neighbouring minima. A saddle was sought at each hump, and any that converged was relaxed down both sides, until saddles, or NEBs with no hump, joined the two ends, or a few rounds had run. The lowest hops found are given, with each sort of end in turn. Rates are from harmonic transition-state theory with quantum modes and no thermal expansion, times Skodje and Truhlar's tunnelling factor for a parabolic barrier. A prefactor is one saddle's rate divided by exp(−barrier/kT), so it includes the zero-point energy, which the barrier leaves out. Every method's rate has r²SCAN's prefactor, in which any other mode within 15 cm⁻¹ of zero counts as 15. The modes are the whole cell's, at the lower cutoff. Structures and charges are r²SCAN's. In, Ga and Zn count as bonded to O within 2.65, 2.35 and 2.5 Å, and to H within 2.45, 2.2 and 2.25. A bond to O is broken or made if it passes that by 0.15 Å on both sides. Coordinates are in Å from the O, the vacant site, the H or the middle of two H.", "film's_making": "The film is modelled by 8 cubic, periodic and stoichiometric cells of 168 atoms, with no surface and no hydrogen of their own. A learned potential cooled each from a melt, at 270 K/ps from 1,900 to 700 K, at no pressure. r²SCAN relaxed the cells to zero pressure, though a cube keeps a shear stress of about 1 GPa, and aged them: it put a vacancy (neutral, and +2) or a proton at each O, or a hydride beside each metal atom, relaxed, undid that and relaxed again, and kept any form that was over 0.04 eV lower with no O–O or metal–metal bond. A wider search can still find lower ones. A sputtered or ALD film isn't made so, and its structure may differ.", "known_errors": "At 34 sites r²SCAN's search was repeated with twice the effort and another seed. Of their 50 lowest barriers, 37 stayed within 0.05 eV. The rest moved by a median of 24%, and three several-fold, mostly as the defect began in another form. At the full cutoff and with opposite finite differences, 12 hops' r²SCAN prefactors moved by 0.08 of a decade (root mean square; 20%), but the harmonic approximation itself wasn't tested. Converged again in cells eight times as large, in r²SCAN at the lower cutoff, 61 barriers moved by 0.10 eV (root mean square; 12% of their mean), and most where the defect rearranges the film widely. Nine more had saddles whose filled level lay over r²SCAN's conduction edge or within 0.3 eV of it, and at least four of those ionised. Even with their electrons kept at the defect, the nine fell by 25% on average (17% in HSE06 at those structures), and two by over 75%. At the same structures, 31 r²SCAN barriers differed in VASP by 0.05 eV (root mean square; 6%). Against the RPA at the same structures, 36 barriers of defects with H were on average 12% lower in r²SCAN, and 7 to 8% in HSE06 and DD-PBE0, while HISS's scattered by 12%. For 24 of bare vacancies, the root mean square difference was 5% in HSE06 and DD-PBE0, 10% in r²SCAN and 14% in HISS. ", "lab_check": "We found no measured barrier or rate that is known to be this defect's, so these values are unchecked. Models of films' anneals and transistors' drift that were built on like calculations have missed their tests against measurements.", "cell": {"atoms": "In24 Ga24 Zn24 O96", "side_Å": 12.96, "film's_density_g/cm³": 5.75}, "site": "cell 8, site 125 (InZn3), an O that was chosen at random, apart from its cell's others", "charges": [{"charge": "+2", "start": {"vacant_O_site_in_the_perfect_film,_which_isn't_the_chosen_one": {"its_metals_(and_how_many_O_each_has)": "Ga at 1.83 Å (4 O), Zn at 1.89 Å (4 O), Ga at 1.92 Å (5 O)", "Bader_charge_e": -1.3, "electron's_potential_energy_over_the_mean_at_O_eV": 0.51}}, "search": "25 relaxations at neighbouring places, 69 NEBs and 74 saddles", "hops": [{"hop": "the vacancy moves", "saddles_on_the_way": 2, "at_the_highest": "a rearrangement on the way", "film's_change": {"furthest_move": "O by 1.86 Å", "move_over_0.5_Å": "6 O, 1 Ga, 6 Zn and 1 In", "bonds_broken": "1 In–O, 2 Ga–O and 5 Zn–O", "bonds_made": "3 In–O, 1 Ga–O and 3 Zn–O"}, "saddle": {"its_unstable_mode_moves_most": "Ga", "moving_O's_metals": "In at 2.13 Å (5 O), In at 2.19 Å (5 O), In at 2.40 Å (5 O), In at 2.63 Å (6 O)", "atoms_within_3.5_Å_of_the_moving_O_xyz": "O 0.00 0.00 0.00; In 0.74 0.75 -1.85; In 1.27 -1.79 0.03; In 0.07 -0.20 2.39; Zn -2.53 0.29 0.58; In -0.41 2.54 0.51; O 1.78 -1.31 1.99; O -1.99 -0.54 2.14; O 0.07 1.87 2.40; O -0.63 -2.99 0.00; O 2.18 -1.17 -1.80; Ga -1.84 -2.23 -1.08; O -0.50 2.46 -1.84; O -2.45 2.10 -0.03; O -3.03 -0.97 -0.73; O 2.56 1.63 -1.59", "imaginary_wavenumber_cm⁻¹": 29}, "end": {"metals_about_the_emptied_site": "Ga2Zn2"}, "end_over_the_start_eV": {"r²SCAN": 0.29, "HSE06": 0.18, "DD-PBE0": 0.15, "HISS": -0.02, "HSE06, relaxed": 0.19}, "barrier_eV": {"r²SCAN": 0.63, "HSE06": 0.53, "DD-PBE0": 0.51, "HISS": 0.36}, "barrier's_range_across_methods": {"eV": 0.27, "percent_of_their_mean": 52}, "zero-point_change_eV": 0.03, "rates": {"100 °C": {"prefactor_THz": 3.0, "log10_of_the_rate_per_second": {"r²SCAN": 4.0, "HSE06": 5.4, "DD-PBE0": 5.6, "HISS": 7.5}, "range_in_decades": 3.6}, "250 °C": {"prefactor_THz": 3.8, "log10_of_the_rate_per_second": {"r²SCAN": 6.5, "HSE06": 7.5, "DD-PBE0": 7.7, "HISS": 9.1}, "range_in_decades": 2.6}, "400 °C": {"prefactor_THz": 4.3, "log10_of_the_rate_per_second": {"r²SCAN": 7.9, "HSE06": 8.7, "DD-PBE0": 8.8, "HISS": 9.9}, "range_in_decades": 2.0}}, "notes": ["At the saddle, a run in relaxed HSE06 failed."]}, {"hop": "the vacancy moves", "saddles_on_the_way": 4, "at_the_highest": "a rearrangement on the way", "film's_change": {"furthest_move": "O by 2.84 Å", "move_over_0.5_Å": "5 O, 4 Zn, 2 Ga and 1 In", "bonds_broken": "3 In–O, 2 Ga–O and 4 Zn–O", "bonds_made": "2 In–O, 2 Ga–O and 3 Zn–O"}, "saddle": {"its_unstable_mode_moves_most": "Ga", "moving_O's_metals": "Zn at 1.91 Å (4 O), Zn at 2.12 Å (4 O), In at 2.25 Å (5 O), In at 2.28 Å (5 O)", "imaginary_wavenumber_cm⁻¹": 84}, "end": {"metals_about_the_emptied_site": "In2Zn2"}, "end_over_the_start_eV": {"r²SCAN": -0.19, "HSE06": -0.27, "DD-PBE0": -0.27, "HISS": -0.36, "HSE06, relaxed": -0.27}, "barrier_eV": {"r²SCAN": 0.74, "HSE06": 0.72, "DD-PBE0": 0.73, "HISS": 0.7, "HSE06, relaxed": 0.73}, "barrier's_range_across_methods": {"eV": 0.04, "percent_of_their_mean": 6}, "zero-point_change_eV": -0.01, "rates": {"100 °C": {"prefactor_THz": 27.0, "log10_of_the_rate_per_second": {"r²SCAN": 3.5, "HSE06": 3.7, "DD-PBE0": 3.6, "HISS": 4.0, "HSE06, relaxed": 3.6}, "range_in_decades": 0.6}, "250 °C": {"prefactor_THz": 28.0, "log10_of_the_rate_per_second": {"r²SCAN": 6.3, "HSE06": 6.5, "DD-PBE0": 6.5, "HISS": 6.8, "HSE06, relaxed": 6.5}, "range_in_decades": 0.4}, "400 °C": {"prefactor_THz": 29.0, "log10_of_the_rate_per_second": {"r²SCAN": 7.9, "HSE06": 8.1, "DD-PBE0": 8.0, "HISS": 8.3, "HSE06, relaxed": 8.0}, "range_in_decades": 0.3}}}, {"hop": "the vacancy moves", "saddles_on_the_way": 3, "at_the_highest": "a rearrangement on the way", "film's_change": {"furthest_move": "O by 1.97 Å", "move_over_0.5_Å": "8 O, 3 Ga, 3 Zn and 2 In", "bonds_broken": "3 In–O, 2 Ga–O and 5 Zn–O", "bonds_made": "3 In–O, 2 Ga–O and 6 Zn–O"}, "saddle": {"its_unstable_mode_moves_most": "In", "moving_O's_metals": "Ga at 1.80 Å (4 O), Ga at 1.82 Å (4 O)", "atoms_within_3.5_Å_of_the_moving_O_xyz": "O 0.00 0.00 0.00; Ga 0.00 -1.77 0.31; Ga -0.78 0.39 -1.60; O 0.31 -0.46 -2.81; O -1.29 -2.54 -0.76; O -1.02 2.22 -1.71; O 1.72 -2.56 0.11; O -0.52 -2.36 2.01; Zn -0.57 3.13 -0.10; O -0.32 2.71 1.69; In 3.04 1.37 -0.34; O -2.48 -0.13 -2.31; O 1.64 2.97 -0.34", "imaginary_wavenumber_cm⁻¹": 39}, "end": {"metals_about_the_emptied_site": "InGa2"}, "end_over_the_start_eV": {"r²SCAN": 0.66, "HSE06": 0.7, "DD-PBE0": 0.73, "HISS": 0.86, "HSE06, relaxed": 0.7}, "barrier_eV": {"r²SCAN": 0.88, "HSE06": 0.91, "DD-PBE0": 0.95, "HISS": 1.07, "HSE06, relaxed": 0.92}, "barrier's_range_across_methods": {"eV": 0.18, "percent_of_their_mean": 20}, "zero-point_change_eV": -0.07, "other_saddles_that_slow_it": [{"over_r²SCAN's_highest_eV": {"r²SCAN": -0.15, "HSE06": -0.2, "DD-PBE0": -0.23, "HISS": -0.37}, "imaginary_wavenumber_cm⁻¹": 84, "zero-point_change_eV": -0.01, "prefactor_THz": {"100 °C": 27.0, "250 °C": 28.0, "400 °C": 29.0}}], "rates": {"100 °C": {"prefactor_THz": 510.0, "log10_of_the_rate_per_second": {"r²SCAN": 2.7, "HSE06": 2.3, "DD-PBE0": 1.8, "HISS": 0.3, "HSE06, relaxed": 2.3}, "range_in_decades": 2.4}, "250 °C": {"prefactor_THz": 410.0, "log10_of_the_rate_per_second": {"r²SCAN": 5.9, "HSE06": 5.7, "DD-PBE0": 5.4, "HISS": 4.3, "HSE06, relaxed": 5.7}, "range_in_decades": 1.6}, "400 °C": {"prefactor_THz": 370.0, "log10_of_the_rate_per_second": {"r²SCAN": 7.6, "HSE06": 7.6, "DD-PBE0": 7.3, "HISS": 6.6, "HSE06, relaxed": 7.5}, "range_in_decades": 1.1}}, "notes": ["Its rates count the other saddle given too, while the barrier and the prefactor beside them are those of r²SCAN's highest alone. A height over it is from single points at both saddles, as the search left them, with spin tested only at a narrow gap. Relaxed HSE06 takes HSE06's."]}]}, {"charge": "0", "start": {"vacant_O_site_in_the_perfect_film": {"its_metals_(and_how_many_O_each_has)": "Zn at 1.89 Å (4 O), Zn at 1.95 Å (4 O), Zn at 2.10 Å (5 O), In at 2.17 Å (6 O)", "Bader_charge_e": -1.29, "electron's_potential_energy_over_the_mean_at_O_eV": -0.12}, "trapped_electrons": {"in_a_bond_whose_level_is_mixed_with_r²SCAN's_highest_valence_state,_or_lies_under_it": "In with 3 O (and gains 0.73 e), Zn with 3 O (and gains 0.42 e)", "closest_of_those_metals": "In–Zn at 2.68 Å, against 3.84 in the perfect film"}}, "search": "14 relaxations at neighbouring places, 24 NEBs and 25 saddles", "ionising": "It can give electrons to the conduction band. In r²SCAN the lowest such way found has its top 0.89 eV over the start. That is only an upper bound, and has no rate, since the band lies well over its true edge at this k-point. That way is lower than any hop that was found at this charge, so in r²SCAN it would probably ionise first.", "hops": [{"hop": "the vacancy moves", "saddles_on_the_way": 1, "film's_change": {"furthest_move": "O by 2.38 Å", "move_over_0.5_Å": "6 O and 1 Zn", "bonds_broken": "1 In–O, 1 Ga–O and 2 Zn–O", "bonds_made": "1 In–O, 1 Ga–O and 4 Zn–O"}, "saddle": {"its_unstable_mode_moves_most": "O", "moving_O's_metals": "Zn at 1.89 Å (4 O), In at 2.02 Å (3 O), Zn at 2.48 Å (4 O)", "imaginary_wavenumber_cm⁻¹": 207}, "end": {"trapped_electrons": {"of_the_highest_filled_level": "In with 2 O has 19% (and gains 0.94 e), Zn with 3 O has 11% (and gains 0.27 e)", "closest_of_those_metals": "In–Zn at 2.58 Å, against 3.00 in the perfect film"}, "metals_about_the_emptied_site": "InGaZn"}, "end_over_the_start_eV": {"r²SCAN": 0.63, "HSE06": 0.62, "DD-PBE0": 0.61, "HISS": 0.57}, "barrier's_range_across_methods": {"eV": 0.2, "percent_of_their_mean": 14}, "zero-point_change_eV": -0.04, "rates": {"100 °C": {"prefactor_THz": 160.0, "log10_of_the_rate_per_second": {"r²SCAN": -4.2, "HSE06": -4.7, "DD-PBE0": -5.1, "HISS": -6.8, "HSE06, relaxed": -4.8}, "range_in_decades": 2.6}, "250 °C": {"prefactor_THz": 140.0, "log10_of_the_rate_per_second": {"r²SCAN": 1.0, "HSE06": 0.7, "DD-PBE0": 0.4, "HISS": -0.8, "HSE06, relaxed": 0.6}, "range_in_decades": 1.9}, "400 °C": {"prefactor_THz": 130.0, "log10_of_the_rate_per_second": {"r²SCAN": 3.9, "HSE06": 3.6, "DD-PBE0": 3.4, "HISS": 2.5, "HSE06, relaxed": 3.6}, "range_in_decades": 1.5}}, "notes": ["At the end, relaxing in HSE06 led to another structure, with a move of 0.8 Å, so that has no value."]}], "notes": ["Its first way out only rearranged the O about it, while its electrons stayed on the same two metals. The search went on past such minima, and counted them as its own site.", "1 of the lowest hops didn't hold at the full cutoff."]}], "note_on_the_runs": "A run of rough relaxations has up to four, with the time of all and the steps of the longest.", "run_times": ["rough r²SCAN relaxations of a search, in our DFT code, 14 runs (167 atoms): 112 to 430 s each on 8 vCPUs (AMD EPYC).", "rough r²SCAN bands, with their saddles and descents, in our DFT code, 88 runs (167 atoms): 114 to 2,737 s each on 8 vCPUs (AMD EPYC, Intel Xeon).", "r²SCAN saddle search and single point, in our DFT code, 5 runs (167 atoms): 255 to 548 s each on 8 vCPUs (AMD EPYC, Intel Xeon).", "single points in HSE06, DD-PBE0, HISS, with the search for lower states, in our DFT code, 6 runs (167 atoms): 38 to 69 s each on one H200.", "r²SCAN relaxation and single point, in our DFT code, 5 runs (167 atoms): 229 to 451 s each on 8 vCPUs (AMD EPYC, Intel Xeon).", "HSE06 relaxation and single point, in our DFT code, 3 runs (167 atoms): 23 to 27 s each on one H200.", "the whole cell's rough r²SCAN force constants, by finite differences, in our DFT code, 4 runs (167 atoms): 161 to 164 s each on one H200.", "the whole cell's rough r²SCAN force constants, by finite differences, in our DFT code, 3 runs (167 atoms): 176 to 212 s each on one H100.", "HSE06 saddle search and single point, in our DFT code, 2 runs (167 atoms): 35 to 39 s each on one H200.", "rough r²SCAN bands, with their saddles and descents, in our DFT code, 5 runs (167 atoms): 31 to 94 s each on one H100.", "single points in HSE06, DD-PBE0, HISS, with the search for lower states, in our DFT code, 3 runs (167 atoms): 40 to 45 s each on one H100.", "HSE06 relaxation and single point, in our DFT code, 2 runs (167 atoms): 23 to 26 s each on one H100.", "HSE06 saddle search and single point, in our DFT code (167 atoms): 38 s on one H100.", "single points in r²SCAN, HSE06, DD-PBE0, HISS, with the search for lower states, in our DFT code, 2 runs (167 atoms): 41 to 47 s each on one H100."]}